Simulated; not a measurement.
{"property": "energy of slip along a plane", "host": "TaC", "host_structure": "rock-salt", "slip": "slip by 1/2[1 -1 0] on (1 1 0)", "condition": "+3% of normal strain", "series": ["The slip by 1/2[1 -1 0] on (1 1 0) in rock-salt TaC, by normal strain"], "definition": "It's the generalised stacking-fault energy: the excess over the perfect crystal, for each unit of area, as the crystal above a plane slips on that below. Its highest value is the unstable fault energy, and isn't a dislocation's Peierls barrier. On the straight path the atoms and the cell relax only along the normal. Its second half mirrors its first. No atom relaxes along the vector, and the plane keeps its smallest cell, so a lower route may exist. The strain lies along the normal, with the plane's lattice held. Every functional's energy is at r²SCAN's constant normal stress, and counts the work done against that, which is most of the strain's effect, so their agreement on it says little.", "method": "r²SCAN, with plane waves and PAW, in a leaning periodic cell of 28 atoms with no vacuum, and one slip plane in its 23 Å. The learned potential PET-MAD mapped 121 shifts, up to 1.1 Å to either side of the straight path, in the unstrained neutral crystal. It found no route over 4% lower, and r²SCAN's top fell by under 2% when it was shaken and freed sideways. The plane waves faded out smoothly about a cutoff of 390 eV, with Gaussian smearing of 0.2 eV, and energies are taken to zero width. It was relaxed on 10×8×1 k-points, and its energy is on 18×13×2. The DFT code's search for lower electronic states ran on each final structure, and included magnetic ones. PBEsol, RPBE and LDA repeated the highest points as single points on r²SCAN's structures, at 390, 390 and 390 eV. The structures were scaled by 0.995 for PBEsol, 1.008 for RPBE and 0.989 for LDA, which brings the pure host to that functional's own volume. There is no spin–orbit coupling, and no vibration or temperature. Neighbours are listed out to 2.72 Å, or to 1.22 times the nearest one's distance if that is more.", "known_errors": "The energy of slip hasn't been checked against measurements. Cells half as long again moved six curves' tops by 0.3% on average. A search on a wider grid, with about four times the points, found no lower unbroken path for any of 20 curves drawn at random. The effect of strain or of carriers hasn't been checked against measurements.", "geometry_r2SCAN": {"vector_in_the_printed_cells_ang": [3.155, 0.0, 0.0], "its_length_ang": 3.155, "gap_between_the_atomic_planes_ang": 1.625}, "straight_path": {"highest_energy_mJ_per_m2": {"r2SCAN": 921, "PBEsol": 1056, "RPBE": 801, "LDA": 1115}, "agreement": "The methods agree on the sign. They span 314, or 32% of their mean size.", "its_share_of_the_vector": 0.28, "steepest_slope_r2SCAN_GPa": 19.03, "curve_r2SCAN": {"share_of_the_vector": [0.083, 0.167, 0.25, 0.28, 0.333, 0.417, 0.5], "energy_mJ_per_m2": [309, 734, 911, 921, 902, 846, 826], "restoring_stress_GPa": [19.09, 12.4, 2.66, 0.45, -1.73, -1.82, 0.0], "expansion_along_the_normal_ang": [0.05, 0.17, 0.29, 0.32, 0.37, 0.42, 0.43], "shortest_distance_across_the_plane_ang": ["C–Ta 2.16", "Ta–C 2.16", "C–Ta 2.18", "Ta–C 2.18", "Ta–C 2.19", "Ta–C 2.19", "C–Ta 2.20"]}, "at_the_highest_point_r2SCAN": {"on_the_coarser_mesh_mJ_per_m2": 1008, "nearest_inequivalent_atoms": [{"element": "Ta", "height_ang": -1.07, "neighbours_ang": "1 C at 2.183, 2 C at 2.194, 2 C at 2.231", "bader_charge_e": 1.91}, {"element": "C", "height_ang": 1.0, "neighbours_ang": "1 Ta at 2.183, 2 Ta at 2.231, 2 Ta at 2.245", "bader_charge_e": -1.88}, {"element": "Ta", "height_ang": 1.03, "neighbours_ang": "1 C at 2.183, 2 C at 2.194, 2 C at 2.231", "bader_charge_e": 1.91}, {"element": "C", "height_ang": 2.56, "neighbours_ang": "2 Ta at 2.194, 2 Ta at 2.231, 2 Ta at 2.267", "bader_charge_e": -2.02}, {"element": "Ta", "height_ang": 2.59, "neighbours_ang": "2 C at 2.231, 2 C at 2.245, 2 C at 2.261", "bader_charge_e": 2.01}, {"element": "Ta", "height_ang": 4.19, "neighbours_ang": "2 C at 2.231, 2 C at 2.267, 2 C at 2.276", "bader_charge_e": 1.98}], "cell_ang": [[3.155, 0.0, 0.0], [0.0, 4.462, 0.0], [0.883, 0.0, 23.07]], "atoms_ang": ["Ta 1.578 2.231 0.825", "C 1.578 0.000 0.819", "Ta 3.155 0.000 2.450", "C 3.155 2.231 2.446", "Ta 1.578 2.231 4.054", "C 1.578 0.000 4.069", "Ta 3.155 0.000 5.694", "C 3.155 2.231 5.696", "Ta 1.578 2.231 7.336", "C 1.578 0.000 7.312", "Ta 3.155 0.000 8.932", "C 3.155 2.231 8.964", "Ta 1.578 2.231 10.489", "C 1.578 0.000 10.529", "Ta 0.883 0.000 12.599", "C 0.883 2.231 12.559", "Ta 2.461 2.231 14.156", "C 2.461 0.000 14.124", "Ta 0.883 0.000 15.752", "C 0.883 2.231 15.776", "Ta 2.461 2.231 17.394", "C 2.461 0.000 17.392", "Ta 0.883 0.000 19.033", "C 0.883 2.231 19.019", "Ta 2.461 2.231 20.637", "C 2.461 0.000 20.642", "Ta 0.883 0.000 22.263", "C 0.883 2.231 22.269"]}}, "perfect_crystal_r2SCAN": {"space_group": "Fm-3m (225)", "unstrained_cell_to_which_the_indices_refer": {"a_ang": 4.462, "b_ang": 4.462, "c_ang": 4.462, "alpha": 90.0, "beta": 90.0, "gamma": 90.0}, "bulk_modulus_at_fixed_shape_and_sites_GPa": 336, "stress_xx_yy_zz_GPa_tension_positive": [6.6, 3.6, 17.3], "atoms": [{"element": "Ta", "neighbours_ang": "2 C at 2.231, 4 C at 2.265", "bader_charge_e": 2.01}, {"element": "C", "neighbours_ang": "2 Ta at 2.231, 4 Ta at 2.265", "bader_charge_e": -2.01}]}, "run_times": ["r²SCAN relaxation of the perfect crystal, in the DFT code (2 atoms): 20 s on 8 vCPUs (AMD EPYC).", "a search of paths of slip on the learned potential PET-MAD (16 atoms): 33 s on 16 vCPUs (Intel Xeon).", "r²SCAN single points of the perfect crystal, in the DFT code (28 atoms): 511 s on 8 vCPUs (Intel Xeon).", "r²SCAN relaxations and single points along a slip, in the DFT code, 8 runs (28 atoms): 200 to 599 s each on 16 vCPUs (AMD EPYC, AMD EPYC 9755, Intel Xeon).", "PBEsol search for the perfect crystal's volume, in the DFT code (2 atoms): 11 s on 8 vCPUs (AMD EPYC 9755).", "PBEsol single points on r²SCAN's structures, in the DFT code (28 atoms): 181 s on 16 vCPUs (AMD EPYC 9755).", "RPBE search for the perfect crystal's volume, in the DFT code (2 atoms): 12 s on 8 vCPUs (AMD EPYC 9755).", "RPBE single points on r²SCAN's structures, in the DFT code (28 atoms): 185 s on 16 vCPUs (Intel Xeon 6975P-C).", "LDA search for the perfect crystal's volume, in the DFT code (2 atoms): 14 s on 8 vCPUs (AMD EPYC 9755).", "LDA single points on r²SCAN's structures, in the DFT code (28 atoms): 169 s on 16 vCPUs (AMD EPYC 9755)."]}